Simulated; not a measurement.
{"title": "Diffusion of Re through WSi₂, as an interstitial", "series": ["Guests in WSi₂, between the sites", "Re in silicides, between the sites"], "method": "Plane-wave PAW DFT in our DFT code, in a neutral periodic cell of the ideal crystal, of fixed size, at 0 K, with no zero-point energy or spin–orbit coupling. The learned potential PET-OMat-S 1.0 proposed starting structures, and gives none of the values. r²SCAN relaxed them with quicker settings: a 2×2×2 k-mesh, a smearing of 0.2 eV, coarser grids, larger cores for a host's late metals, and plane waves that fade out around 390 eV. r²SCAN's energies are single points at those structures, on a 5×5×5 mesh (interpolated from a coarser one) with that cutoff at 450 eV and a search for lower electronic and magnetic states, and are extrapolated from a smearing of 0.1 eV to none. PBEsol, RPBE and optB86b-vdW gave single points on the coarse mesh, with spin only where r²SCAN has moments and with those structures stretched to each one's own lattice, and take r²SCAN's correction for the mesh.", "search": "The potential found 13 forms and tried 72 paths between them. r²SCAN then made 20 relaxations, screened the saddles that could matter by single points, and made 23 climbing-image elastic bands, from bent starts. No saddle's vibrations were calculated. The search lets the guest push out a host atom that stays near, but adds no other defect to the ideal crystal. This is diffusion through the perfect lattice, while in a real film grain boundaries are often much faster.", "definitions": "The migration barrier is the highest saddle of the lowest path found on which the guest can travel without end, over the defect's lowest form. The highest saddle over the guest's own element is the solution energy plus the barrier. The guest comes from hexagonal close-packed Re. A relaxation volume is by how much the defect would swell the crystal at a fixed shape (which the bulk modulus also assumes), and directions are on the conventional cell's three axes.", "known_errors": "Interstitials' barriers in compounds haven't been checked against measurements. In tests, a final mesh 1.6 times as dense moved 9 barriers by 0.01 eV on average (0.4% of their size, and 0.03 eV at most), and 21 vacancies' formation energies by 0.03 eV on average (1.4% of their size, and 0.13 eV at most). Cells of twice the size moved 14 barriers by 0.09 eV on average (3.0% of their size, and 0.39 eV at most), and 12 vacancies' formation energies by 0.07 eV on average (2.3% of their size, and 0.29 eV at most). VASP in our DFT code's place moved 7 barriers by 0.01 eV on average (0.3% of their size, and 0.02 eV at most), and 4 vacancies' formation energies by 0.01 eV on average (0.3% of their size, and 0.02 eV at most). The search can miss a lower path or form. Of 53 routes that a test searched again, twice as hard and with other potentials, 4 ended with a saddle or a resting form over 0.1 eV lower, and 2 with one that much higher, by up to 23% of the barrier. ", "host": {"name": "WSi₂", "structure": "tetragonal MoSi₂ type", "space_group": "I4/mmm (139)", "r²SCAN lattice constants, Å": [3.212, 3.212, 7.804], "r²SCAN bulk modulus, GPa": 234, "supercell": "192 sites, at least 15.03 Å from their images", "formation energy, eV per atom": {"r²SCAN": -0.31, "PBEsol": -0.45, "RPBE": -0.3, "optB86b-vdW": -0.31}, "r²SCAN mean Bader charges, e": {"W": 0.09, "Si": -0.05}, "r²SCAN chemical potentials, in eV from the pure elements'": {"W-rich": {"W": 0.0, "Si": -0.47}, "Si-rich": {"W": -0.93, "Si": 0.0}}}, "values": {"migration barrier, eV": {"r²SCAN": 1.35, "PBEsol": 1.37, "RPBE": 1.32, "optB86b-vdW": 1.33}, "solution energy, eV": {"r²SCAN": 8.34, "PBEsol": 8.19, "RPBE": 7.65, "optB86b-vdW": 7.73}, "highest saddle over the guest's own element, eV": {"r²SCAN": 9.69, "PBEsol": 9.56, "RPBE": 8.97, "optB86b-vdW": 9.06}, "directions": "That barrier is for travel within the (0 0 1) plane or any equivalent.", "migration barrier in all three dimensions, eV": {"r²SCAN": 2.04, "PBEsol": 1.94, "RPBE": 1.9, "optB86b-vdW": 1.93}, "agreement": "r²SCAN, PBEsol, RPBE and optB86b-vdW put the migration barrier from 1.32 to 1.37 eV, a spread of 4% of r²SCAN's value."}, "rates": {"about": "Each is log₁₀ of a rate in s⁻¹, as ν exp(−E/kT) with that functional's energy. ν is 2.5 THz, the frequency in a sine-shaped well of the limiting hop's r²SCAN height, length and mass. That leaves out the entropy and the number of equivalent hops, which can add two or more decades, and an error of 0.1 eV is 0.75 decades at 400 °C.", "one interstitial's passages over the highest saddle": {"100 °C": {"r²SCAN": -5.8, "PBEsol": -6.1, "RPBE": -5.5, "optB86b-vdW": -5.6}, "400 °C": {"r²SCAN": 2.3, "PBEsol": 2.2, "RPBE": 2.5, "optB86b-vdW": 2.4}, "800 °C": {"r²SCAN": 6.1, "PBEsol": 6.0, "RPBE": 6.2, "optB86b-vdW": 6.1}}}, "the lowest form, in r²SCAN": {"form": "The guest lies off the sites, 1.05 Å from the nearest. Empty or shared site: Si (1.1 Å from the guest). An atom of Si (2.3 Å from the guest) lies off the sites, 2.19 Å from an atom of Si.", "guest's nearest atoms' distances, Å": {"Si": [2.3, 2.3, 2.34, 2.35, 2.82], "W": [2.53, 2.53, 2.76]}, "guest's moment, μB": 0.0, "relaxation volume, Å³": 27.5, "atoms around the guest (x y z from it, Å)": "Si -0.58 -1.88 1.18; Si -0.58 1.88 1.18; Si 2.31 0.00 0.35; Si -2.34 0.00 -0.26; W -0.65 -1.84 -1.60; W -0.65 1.85 -1.60; W 1.11 0.00 2.52; Si 0.94 0.00 -2.67; W -2.12 0.00 2.37; W 2.64 -1.65 -1.46; W 2.64 1.65 -1.46; Si 1.01 -3.29 -0.22; Si 1.01 3.29 -0.22"}, "the highest saddle, in r²SCAN": {"on a hop in which": "the guest moves 2.34 Å, an atom of Si moves 1.55 Å and an atom of Si moves 1.32 Å", "guest's nearest atoms' distances, Å": {"Si": [2.15, 2.17, 2.26, 2.38], "W": [2.4, 2.74]}, "guest's moment, μB": 0.0, "relaxation volume, Å³": 31.9, "atoms around the guest (x y z from it, Å)": "Si -1.59 -1.45 0.03; Si 0.33 1.66 1.35; Si 2.21 -0.33 -0.35; Si 0.43 -2.08 1.07; W 0.40 1.49 -1.85; W 0.30 -2.11 -1.72; W -1.42 -0.32 2.41; W 1.90 -0.30 2.31; Si -1.29 -0.33 -2.81; Si -1.33 2.84 -0.31; Si -2.89 1.25 1.02; Si 1.88 -0.32 -2.93"}, "path": {"about": "Energies here are r²SCAN's with the quicker settings, over form A, which is the lowest with the final ones. These hops can be repeated without end, and each round advances the guest by 2.27 Å along [1 1 0] on average.", "forms": {"A": {"energy, eV": 0.0, "form": "The guest lies off the sites, 1.05 Å from the nearest. Empty or shared site: Si (1.1 Å from the guest). An atom of Si (2.3 Å from the guest) lies off the sites, 2.19 Å from an atom of Si."}, "B": {"energy, eV": 0.06, "form": "The guest lies off the sites, 0.76 Å from the nearest. Empty or shared site: Si (0.8 Å from the guest). An atom of Si (2.3 Å from the guest) lies off the sites, 2.19 Å from an atom of Si."}}, "hops": [{"from": "A", "to": "B", "in which": "the guest moves 2.34 Å, an atom of Si moves 1.55 Å and an atom of Si moves 1.32 Å", "top, eV": 1.42}, {"from": "B", "to": "A", "in which": "the guest moves 0.57 Å", "top, eV": 0.25}]}, "run_times": ["r²SCAN relaxation of the perfect supercell, in our DFT code (192 atoms): 130 s on 16 vCPUs (AMD EPYC).", "r²SCAN single points at the full cutoff, on the fine mesh with a search for lower electronic states, and on the coarse mesh, in our DFT code (192 atoms): 738 s on 32 vCPUs (AMD EPYC).", "single points in PBEsol, RPBE, optB86b-vdW, in our DFT code (192 atoms): 273 s on 8 vCPUs (AMD EPYC).", "relaxations of a reference crystal or molecule in each functional, in our DFT code, 8 runs (1 to 8 atoms): 5 to 49 s each on 8 vCPUs (AMD EPYC).", "a search for forms and paths with the learned potential PET-OMat-S 1.0, which only proposes structures, 2 runs (193 atoms): 878 to 1,253 s each on 8 vCPUs (Intel Xeon).", "a stretch of the search for the lowest path, which is many r²SCAN relaxations and elastic bands, in our DFT code (193 atoms): 1,422 s on one H100.", "r²SCAN single points at the full cutoff, on the fine mesh with a search for lower electronic states, and on the coarse mesh, in our DFT code, 4 runs (193 atoms): 54 to 91 s each on one H100.", "single points in PBEsol, RPBE, optB86b-vdW, in our DFT code (193 atoms): 34 s on one H100."]}